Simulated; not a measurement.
{"material": "I2₁3 Hg₃S₂Cl₂(100) on P6₃/mmc BN(0001)", "family": "junctions of semiconductors and insulators", "design": {"substrate": "BN", "film": "Hg3S2Cl2", "fit": 1}, "method": "One abrupt interface between two stoichiometric slabs in vacuum, at 0 K, with the film strained to the substrate. Indices are on the axes of each space group's standard setting. Each crystal was relaxed beforehand in r²SCAN+rVV10 in VASP. The learned potential PET-MAD ranked its faces and endings, and with D3 chose the arrangement, and but for magnetic metals and some other magnets set the film's thinning and inner displacements and each slab's far face, which DFT holds as they are. r²SCAN+rVV10 in our DFT code (PAW, 480 eV, dipole correction) relaxed up to 6 Å on each side of the interface, and the same atoms of each slab alone, for up to three pairs of endings. The values are those of the pair with the highest work of separation less the cost of its two cuts, which is the potential's less what the bare slabs gain in DFT. Band edges are those of the unstrained bulk crystals in HSE06, plus any spin–orbit shift from r²SCAN in VASP, lined up by the atoms' potentials in each slab's middle, and followed to the interface along any field there.", "check_against_measurements": {"summary": "The valence offsets were compared with published measurements on 103 pairs, whatever face was measured, and the conduction offsets on 40, many of them derived from measured gaps. They were 0.91 and 0.93 eV off (root mean square). Half of the valence offsets were within 0.38 eV, but 19 missed by over 1 eV, and the worst by 3.9 eV. Sorted afterwards, those with a face that is said to be made neutral by a partly filled plane, or with a warning of a field, did no better than predicting no change, and those with a gap of over 6 eV were about 1.2 eV off. The work and the dipole are unchecked. About a fifth of the library was added after this comparison: most of its magnets, ordered alloys and semimetals, every crystal of over 24 atoms, and those with Pr, Nd or a noble gas.", "properties": {"valence offset": {"bar": "missed, with a mean error in a change of 0.92 eV, against a bar of 0.35 and 1.76 for predicting no change", "least_change_taken_as_resolved": "0.95 eV"}, "conduction offset": {"bar": "missed, with a mean error in a change of 0.70 eV, against a bar of 0.35 and 1.42 for predicting no change", "least_change_taken_as_resolved": "0.95 eV"}}}, "warnings": ["Nothing tests how far the two crystals would react in time, or whether this interface could be grown. Other faces, endings or oxygen contents can give very different values."], "caution": "Some of these results are doubtful; see the notes after them.", "substrate": {"formula": "BN", "space_group": "P6_3/mmc", "lattice_lengths_A": [2.502, 2.502, 6.471], "face": "(0001)", "cells_in_the_ending": 1, "outer_planes_before_relaxing": "BN, BN at 3.2 Å", "on_the_relaxed_bare_face": "each element's outermost atom lies at a depth of 0.0 Å for B and 0.0 Å for N", "hse06_gap_eV": 5.52, "r2scan_rvv10_gap_without_spin_orbit_coupling_eV": 4.72, "spin_orbit_coupling_included": false, "bare_ionisation_energy_eV": 6.58, "bare_electron_affinity_eV": 1.07}, "film": {"formula": "Hg3S2Cl2", "space_group": "I2_13", "lattice_lengths_A": [8.973, 8.973, 8.973], "face": "(100)", "cells_in_the_ending": 1, "outer_planes_before_relaxing": "Hg, Hg₂S₂ at 0.4 Å, S₂ at 0.6 Å, Hg at 1.0 Å", "on_the_relaxed_bare_face": "each element's outermost atom lies at a depth of 0.0 Å for S, 0.0 Å for Hg and 2.2 Å for Cl", "note": "The lattice lengths are the unstrained crystal's, and the bare levels the strained film's.", "hse06_gap_eV": 3.08, "r2scan_rvv10_gap_without_spin_orbit_coupling_eV": 2.38, "spin_orbit_coupling_included": true, "bare_ionisation_energy_eV": 6.86, "bare_electron_affinity_eV": 3.79}, "fit": "1 cell of Hg₃S₂Cl₂(100) on 15 of BN(0001), with [010] along [7-5-20], in 81.3 Å² and 250 atoms; the film is strained by +2.5% and −1.4% in the plane and −0.7% along its normal", "values": {"valence_offset_eV": 0.14, "conduction_offset_eV": -2.3, "work_of_separation_J_per_m2": 0.3, "shortest_distance_across_A": 3.29, "interface_dipole_eV": 0.42, "alignment": "between types I and II, as the two valence edges are nearly level"}, "standard_errors": {"work_of_separation_J_per_m2": 0.04, "valence_offset_eV": 0.57, "conduction_offset_eV": 0.57, "interface_dipole_eV": 0.12, "shortest_distance_across_A": 0.1}, "definitions": {"valence_offset_eV": "The film's valence edge less the substrate's.", "conduction_offset_eV": "The film's conduction edge less the substrate's.", "work_of_separation_J_per_m2": "The energy to part the interface into two relaxed slabs, with the film still strained.", "shortest_distance_across_A": "The shortest distance between an atom of the substrate and one of the film.", "interface_dipole_eV": "How far joining raises the film's levels against the substrate's, from where a common vacuum level puts them.", "standard_errors": "Rough allowances for tied endings, a field in a slab, charge in r²SCAN's bands or a semimetal's gap on the k-mesh. They aren't statistical, and leave out the method's own error."}, "search": ["the learned potential PET-MAD, with D3's dispersion, relaxed 32 placings of 2 pairs of endings, and has a work of separation of 0.29 J/m² for this one", "BN ends, before relaxing and in one cell of its face, in BN, BN at 3.2 Å", "Hg₃S₂Cl₂ ends, before relaxing and in one cell of its face, in Hg, Hg₂S₂ at 0.4 Å, S₂ at 0.6 Å, Hg at 1.0 Å", "Hg₃S₂Cl₂ is chiral, and the search may have laid it in either hand"], "other_endings": ["in the same DFT with Hg₃S₂Cl₂ ending in Hg₂Cl₄, Hg at 1.9 Å, Hg₂S₂ at 2.3 Å, S₂ at 2.5 Å, which ranks 0.07 J/m² behind: valence offset −1.00 eV, conduction offset −3.44 eV, dipole +0.17 eV and work of separation 0.22 J/m², with a bare ionisation energy of 7.75 eV for Hg₃S₂Cl₂ and Cl–B nearest across (its joined cell's furthest atom, of Hg, moved 1.38 Å; less sure, for a rearranged joined cell and a rearranged bare slab)", "another pair of endings ties with the first, in this ranking or in the potential's alone, so its values could have come first"], "bonding": "shortest distance across 3.29 Å (Hg–N, the film's atom first); contacts within 1.17 times their covalent radii and 0.7 Å of both atoms' shortest: none", "structure": {"cell_A": [[-2.502, 8.668, 0.0], [-8.758, -2.167, 0.0], [0.0, 0.0, 53.76]], "symbols": "B N B N B N B N B N B N B N B N B N B N B N B N B N B N B N B N B N B N B N B N B N B N B N B N B N B N B N B N B N B N B N B N B N B N B N B N B N B N B N B N B N B N B N B N B N B N B N B N B N B N B N B N B N B N B N B N B N B N B N B N B N B N B N B N B N B N B N B N B N B N B N B N B N B N B N B N B N B N B N B N B N B N B N B N B N B N B N B N B N B N Cl Cl Hg Hg Cl Cl Hg S S Hg Hg S S Hg Cl Cl Hg Hg Cl Cl Hg S S Hg Hg S S Hg Cl Cl Hg Hg Cl Cl Hg S S Hg Hg S S Hg Cl Cl Hg Hg Cl Cl Hg S S Hg Hg S S Hg Cl Cl Hg Hg Cl Cl Hg S S Hg Hg S S Hg", "substrate_atoms": 180, "positions_from_the_learned_potential_A": [[-7.49, 1.44, 6.69], [-6.24, 0.72, 6.69], [-6.27, 0.71, 10.01], [-7.52, 1.44, 10.01], [-7.51, 1.44, 13.38], [-6.26, 0.72, 13.38], [-6.26, 0.72, 16.62], [-7.51, 1.44, 16.62], [-7.49, 1.47, 19.98], [-6.24, 0.75, 19.98], [-6.22, 0.81, 23.32], [-7.48, 1.53, 23.33], [-8.74, 3.61, 6.69], [-7.49, 2.89, 6.69], [-7.52, 2.88, 10.01], [-8.77, 3.6, 10.01], [-8.76, 3.61, 13.38], [-7.51, 2.89, 13.38], [-7.51, 2.89, 16.62], [-8.76, 3.61, 16.62], [-8.74, 3.64, 19.98], [-7.49, 2.91, 19.97], [-7.48, 2.98, 23.32], [-8.73, 3.7, 23.32], [-9.99, 5.78, 6.69], [-8.74, 5.06, 6.69], [-8.77, 5.05, 10.01], [-10.02, 5.77, 10.01], [-10.01, 5.78, 13.38], [-8.76, 5.06, 13.38], [-8.76, 5.06, 16.62], [-10.01, 5.78, 16.62], [-9.99, 5.8, 19.98], [-8.74, 5.08, 19.98], [-8.73, 5.14, 23.34], [-9.98, 5.87, 23.35], [-4.99, 1.44, 6.69], [-3.74, 0.72, 6.69], [-3.76, 0.71, 10.01], [-5.01, 1.44, 10.01], [-5.0, 1.44, 13.38], [-3.75, 0.72, 13.38], [-3.75, 0.72, 16.62], [-5.0, 1.44, 16.62], [-4.99, 1.47, 19.98], [-3.74, 0.74, 19.98], [-3.72, 0.81, 23.33], [-4.98, 1.53, 23.31], [-6.24, 3.61, 6.69], [-4.99, 2.89, 6.69], [-5.01, 2.88, 10.01], [-6.27, 3.6, 10.01], [-6.26, 3.61, 13.38], [-5.0, 2.89, 13.38], [-5.0, 2.89, 16.62], [-6.26, 3.61, 16.62], [-6.24, 3.64, 19.98], [-4.99, 2.91, 19.98], [-4.98, 2.98, 23.33], [-6.23, 3.7, 23.31], [-7.49, 5.78, 6.69], [-6.24, 5.06, 6.69], [-6.27, 5.05, 10.01], [-7.52, 5.77, 10.01], [-7.51, 5.78, 13.38], [-6.26, 5.06, 13.38], [-6.26, 5.06, 16.62], [-7.51, 5.78, 16.62], [-7.49, 5.8, 19.98], [-6.24, 5.08, 19.98], [-6.22, 5.14, 23.33], [-7.48, 5.87, 23.35], [-6.24, -0.72, 6.69], [-7.49, 7.22, 6.69], [-7.52, 7.21, 10.01], [-6.27, -0.73, 10.01], [-6.26, -0.72, 13.38], [-7.51, 7.22, 13.38], [-7.51, 7.22, 16.62], [-6.26, -0.72, 16.62], [-6.24, -0.7, 19.98], [-7.49, 7.25, 19.98], [-7.48, 7.31, 23.33], [-6.23, -0.64, 23.34], [-2.49, 1.44, 6.69], [-1.23, 0.72, 6.69], [-1.26, 0.71, 10.01], [-2.51, 1.44, 10.01], [-2.5, 1.44, 13.38], [-1.25, 0.72, 13.38], [-1.25, 0.72, 16.62], [-2.5, 1.44, 16.62], [-2.48, 1.47, 19.98], [-1.23, 0.75, 19.98], [-1.22, 0.81, 23.33], [-2.47, 1.53, 23.33], [-3.74, 3.61, 6.69], [-2.49, 2.89, 6.69], [-2.51, 2.88, 10.01], [-3.76, 3.6, 10.01], [-3.75, 3.61, 13.38], [-2.5, 2.89, 13.38], [-2.5, 2.89, 16.62], [-3.75, 3.61, 16.62], [-3.74, 3.64, 19.98], [-2.48, 2.91, 19.98], [-2.48, 2.98, 23.34], [-3.73, 3.7, 23.33], [-4.99, 5.78, 6.69], [-3.74, 5.06, 6.69], [-3.76, 5.05, 10.01], [-5.01, 5.77, 10.01], [-5.0, 5.78, 13.38], [-3.75, 5.06, 13.38], [-3.75, 5.06, 16.62], [-5.0, 5.78, 16.62], [-4.99, 5.8, 19.98], [-3.73, 5.08, 19.98], [-3.73, 5.14, 23.33], [-4.98, 5.87, 23.31], [-3.74, -0.72, 6.69], [-4.99, 7.22, 6.69], [-5.01, 7.21, 10.01], [-3.76, -0.73, 10.01], [-3.75, -0.72, 13.38], [-5.0, 7.22, 13.38], [-5.0, 7.22, 16.62], [-3.75, -0.72, 16.62], [-3.73, -0.7, 19.98], [-4.99, 7.25, 19.98], [-4.97, 7.31, 23.33], [-3.72, -0.63, 23.32], [-8.74, -0.72, 6.69], [-7.49, -1.44, 6.69], [-7.52, -1.45, 10.01], [-8.77, -0.73, 10.01], [-8.76, -0.72, 13.38], [-7.51, -1.44, 13.38], [-7.51, -1.44, 16.62], [-8.76, -0.72, 16.62], [-8.74, -0.7, 19.98], [-7.49, -1.42, 19.98], [-7.48, -1.36, 23.33], [-8.73, -0.63, 23.3], [-1.23, 3.61, 6.69], [-8.74, 0.72, 6.69], [-8.77, 0.71, 10.01], [-1.26, 3.6, 10.01], [-1.25, 3.61, 13.38], [-8.76, 0.72, 13.38], [-8.76, 0.72, 16.62], [-1.25, 3.61, 16.62], [-1.23, 3.64, 19.98], [-8.74, 0.74, 19.97], [-8.73, 0.81, 23.32], [-1.22, 3.7, 23.35], [-2.49, 5.78, 6.69], [-9.99, 2.89, 6.69], [-10.02, 2.88, 10.01], [-2.51, 5.77, 10.01], [-2.5, 5.78, 13.38], [-10.01, 2.89, 13.38], [-10.01, 2.89, 16.62], [-2.5, 5.78, 16.62], [-2.48, 5.8, 19.98], [-9.99, 2.91, 19.98], [-9.98, 2.98, 23.35], [-2.48, 5.86, 23.33], [-3.74, 7.95, 6.69], [-2.49, 7.22, 6.69], [-2.51, 7.21, 10.01], [-3.76, 7.94, 10.01], [-3.75, 7.95, 13.38], [-2.5, 7.22, 13.38], [-2.5, 7.22, 16.62], [-3.75, 7.95, 16.62], [-3.74, 7.97, 19.98], [-2.48, 7.25, 19.98], [-2.47, 7.31, 23.35], [-3.72, 8.03, 23.34], [-4.26, 7.66, 47.07], [-2.33, 2.97, 47.07], [-4.35, 2.01, 46.21], [-11.02, 6.47, 46.21], [-6.76, 1.96, 46.72], [-8.61, 6.52, 46.71], [-7.68, 4.23, 45.07], [-10.03, 3.7, 44.8], [-5.34, 4.78, 44.79], [-9.65, 1.31, 44.62], [-5.72, 7.18, 44.62], [-8.71, -0.82, 44.08], [-4.17, 0.63, 44.08], [-6.44, -0.1, 43.97], [-7.25, 2.28, 42.48], [-8.13, 6.21, 42.47], [-10.04, 4.11, 42.38], [-5.33, 4.37, 42.38], [-3.97, 7.35, 42.28], [-2.64, 3.29, 42.28], [-2.05, 0.99, 40.62], [-4.42, 0.54, 40.32], [-8.45, -0.73, 40.32], [-6.58, 6.81, 40.13], [-8.79, 1.68, 40.13], [-5.6, 4.59, 39.98], [-9.77, 3.89, 39.98], [-3.31, 5.32, 39.65], [-4.08, 7.56, 38.03], [-2.53, 3.09, 38.03], [-4.39, 0.91, 37.92], [-8.48, -1.09, 37.92], [-7.1, 1.94, 37.82], [-8.27, 6.54, 37.82], [-7.68, 4.24, 36.17], [-10.05, 3.79, 35.87], [-5.32, 4.69, 35.87], [-9.71, 1.39, 35.68], [-5.66, 7.09, 35.68], [-8.73, -0.83, 35.52], [-4.14, 0.64, 35.52], [-6.44, -0.09, 35.2], [-7.21, 2.15, 33.57], [-8.16, 6.34, 33.57], [-10.02, 4.16, 33.47], [-5.35, 4.32, 33.47], [-3.97, 7.35, 33.37], [-2.64, 3.29, 33.37], [-2.05, 0.99, 31.71], [-4.42, 0.54, 31.41], [-8.45, -0.73, 31.41], [-6.58, 6.81, 31.22], [-8.79, 1.68, 31.22], [-5.6, 4.6, 31.06], [-9.77, 3.89, 31.06], [-3.31, 5.32, 30.72], [-4.13, 7.59, 29.1], [-2.5, 3.04, 29.1], [-4.32, 0.97, 29.03], [-8.56, -1.16, 29.03], [-7.07, 1.82, 28.81], [-8.3, 6.62, 28.81], [-7.68, 4.22, 26.93], [-9.99, 3.75, 26.81], [-5.37, 4.69, 26.78], [-9.57, 1.45, 26.81], [-5.81, 6.99, 26.84], [-8.74, -0.83, 26.6], [-4.14, 0.59, 26.61], [-6.44, -0.14, 26.62]], "relaxed_positions_A": [[-7.49, 1.44, 6.69], [-6.24, 0.72, 6.69], [-6.27, 0.71, 10.01], [-7.52, 1.44, 10.01], [-7.51, 1.44, 13.38], [-6.26, 0.72, 13.38], [-6.26, 0.72, 16.62], [-7.51, 1.44, 16.62], [-7.49, 1.47, 19.97], [-6.24, 0.75, 19.97], [-6.23, 0.81, 23.3], [-7.48, 1.53, 23.31], [-8.74, 3.61, 6.69], [-7.49, 2.89, 6.69], [-7.52, 2.88, 10.01], [-8.77, 3.6, 10.01], [-8.76, 3.61, 13.38], [-7.51, 2.89, 13.38], [-7.51, 2.89, 16.62], [-8.76, 3.61, 16.62], [-8.74, 3.64, 19.97], [-7.49, 2.92, 19.97], [-7.48, 2.98, 23.29], [-8.73, 3.7, 23.29], [-9.99, 5.78, 6.69], [-8.74, 5.06, 6.69], [-8.77, 5.05, 10.01], [-10.02, 5.77, 10.01], [-10.01, 5.78, 13.38], [-8.76, 5.06, 13.38], [-8.76, 5.06, 16.62], [-10.01, 5.78, 16.62], [-9.99, 5.81, 19.97], [-8.74, 5.08, 19.97], [-8.73, 5.14, 23.32], [-9.98, 5.86, 23.32], [-4.99, 1.44, 6.69], [-3.74, 0.72, 6.69], [-3.76, 0.71, 10.01], [-5.01, 1.44, 10.01], [-5.0, 1.44, 13.38], [-3.75, 0.72, 13.38], [-3.75, 0.72, 16.62], [-5.0, 1.44, 16.62], [-4.99, 1.47, 19.97], [-3.74, 0.75, 19.97], [-3.73, 0.81, 23.3], [-4.98, 1.53, 23.29], [-6.24, 3.61, 6.69], [-4.99, 2.89, 6.69], [-5.01, 2.88, 10.01], [-6.27, 3.6, 10.01], [-6.26, 3.61, 13.38], [-5.0, 2.89, 13.38], [-5.0, 2.89, 16.62], [-6.26, 3.61, 16.62], [-6.24, 3.64, 19.97], [-4.99, 2.92, 19.97], [-4.98, 2.98, 23.3], [-6.23, 3.7, 23.29], [-7.49, 5.78, 6.69], [-6.24, 5.06, 6.69], [-6.27, 5.05, 10.01], [-7.52, 5.77, 10.01], [-7.51, 5.78, 13.38], [-6.26, 5.06, 13.38], [-6.26, 5.06, 16.62], [-7.51, 5.78, 16.62], [-7.49, 5.81, 19.97], [-6.24, 5.08, 19.97], [-6.22, 5.14, 23.31], [-7.48, 5.86, 23.33], [-6.24, -0.72, 6.69], [-7.49, 7.22, 6.69], [-7.52, 7.21, 10.01], [-6.27, -0.73, 10.01], [-6.26, -0.72, 13.38], [-7.51, 7.22, 13.38], [-7.51, 7.22, 16.62], [-6.26, -0.72, 16.62], [-6.24, -0.7, 19.97], [-7.49, 7.25, 19.97], [-7.48, 7.3, 23.31], [-6.23, -0.64, 23.32], [-2.49, 1.44, 6.69], [-1.23, 0.72, 6.69], [-1.26, 0.71, 10.01], [-2.51, 1.44, 10.01], [-2.5, 1.44, 13.38], [-1.25, 0.72, 13.38], [-1.25, 0.72, 16.62], [-2.5, 1.44, 16.62], [-2.49, 1.47, 19.97], [-1.23, 0.75, 19.97], [-1.22, 0.8, 23.3], [-2.47, 1.53, 23.31], [-3.74, 3.61, 6.69], [-2.49, 2.89, 6.69], [-2.51, 2.88, 10.01], [-3.76, 3.6, 10.01], [-3.75, 3.61, 13.38], [-2.5, 2.89, 13.38], [-2.5, 2.89, 16.62], [-3.75, 3.61, 16.62], [-3.74, 3.64, 19.97], [-2.49, 2.92, 19.97], [-2.48, 2.97, 23.31], [-3.73, 3.7, 23.31], [-4.99, 5.78, 6.69], [-3.74, 5.06, 6.69], [-3.76, 5.05, 10.01], [-5.01, 5.77, 10.01], [-5.0, 5.78, 13.38], [-3.75, 5.06, 13.38], [-3.75, 5.06, 16.62], [-5.0, 5.78, 16.62], [-4.99, 5.81, 19.97], [-3.74, 5.08, 19.97], [-3.72, 5.14, 23.3], [-4.98, 5.86, 23.29], [-3.74, -0.72, 6.69], [-4.99, 7.22, 6.69], [-5.01, 7.21, 10.01], [-3.76, -0.73, 10.01], [-3.75, -0.72, 13.38], [-5.0, 7.22, 13.38], [-5.0, 7.22, 16.62], [-3.75, -0.72, 16.62], [-3.74, -0.7, 19.97], [-4.99, 7.25, 19.97], [-4.98, 7.3, 23.3], [-3.73, -0.64, 23.3], [-8.74, -0.72, 6.69], [-7.49, -1.44, 6.69], [-7.52, -1.45, 10.01], [-8.77, -0.73, 10.01], [-8.76, -0.72, 13.38], [-7.51, -1.44, 13.38], [-7.51, -1.44, 16.62], [-8.76, -0.72, 16.62], [-8.74, -0.69, 19.97], [-7.49, -1.42, 19.97], [-7.48, -1.36, 23.3], [-8.73, -0.64, 23.28], [-1.23, 3.61, 6.69], [-8.74, 0.72, 6.69], [-8.77, 0.71, 10.01], [-1.26, 3.6, 10.01], [-1.25, 3.61, 13.38], [-8.76, 0.72, 13.38], [-8.76, 0.72, 16.62], [-1.25, 3.61, 16.62], [-1.23, 3.64, 19.97], [-8.74, 0.75, 19.97], [-8.73, 0.81, 23.29], [-1.22, 3.7, 23.32], [-2.49, 5.78, 6.69], [-9.99, 2.89, 6.69], [-10.02, 2.88, 10.01], [-2.51, 5.77, 10.01], [-2.5, 5.78, 13.38], [-10.01, 2.89, 13.38], [-10.01, 2.89, 16.62], [-2.5, 5.78, 16.62], [-2.49, 5.81, 19.97], [-9.99, 2.92, 19.97], [-9.98, 2.98, 23.31], [-2.48, 5.86, 23.3], [-3.74, 7.95, 6.69], [-2.49, 7.22, 6.69], [-2.51, 7.21, 10.01], [-3.76, 7.94, 10.01], [-3.75, 7.95, 13.38], [-2.5, 7.22, 13.38], [-2.5, 7.22, 16.62], [-3.75, 7.95, 16.62], [-3.74, 7.97, 19.97], [-2.49, 7.25, 19.97], [-2.47, 7.3, 23.32], [-3.73, 8.03, 23.31], [-4.27, 7.65, 47.04], [-2.34, 2.96, 47.04], [-4.36, 2.0, 46.18], [-11.02, 6.46, 46.18], [-6.76, 1.95, 46.69], [-8.61, 6.51, 46.68], [-7.69, 4.22, 45.04], [-10.04, 3.69, 44.77], [-5.34, 4.77, 44.76], [-9.66, 1.3, 44.59], [-5.73, 7.17, 44.59], [-8.71, -0.83, 44.05], [-4.17, 0.62, 44.05], [-6.44, -0.11, 43.94], [-7.25, 2.27, 42.45], [-8.13, 6.2, 42.44], [-10.05, 4.11, 42.35], [-5.33, 4.36, 42.35], [-3.98, 7.35, 42.25], [-2.64, 3.29, 42.25], [-2.06, 0.98, 40.59], [-4.42, 0.53, 40.29], [-8.45, -0.73, 40.29], [-6.59, 6.8, 40.1], [-8.8, 1.67, 40.1], [-5.61, 4.58, 39.95], [-9.77, 3.89, 39.95], [-3.31, 5.32, 39.62], [-4.08, 7.56, 38.0], [-2.54, 3.08, 38.0], [-4.39, 0.9, 37.89], [-8.48, -1.1, 37.89], [-7.1, 1.93, 37.79], [-8.27, 6.54, 37.79], [-7.69, 4.23, 36.14], [-10.05, 3.78, 35.84], [-5.32, 4.68, 35.84], [-9.71, 1.38, 35.65], [-5.67, 7.09, 35.65], [-8.74, -0.84, 35.49], [-4.14, 0.64, 35.49], [-6.44, -0.1, 35.17], [-7.21, 2.14, 33.54], [-8.17, 6.33, 33.54], [-10.02, 4.15, 33.44], [-5.35, 4.31, 33.44], [-3.98, 7.35, 33.34], [-2.64, 3.29, 33.34], [-2.06, 0.98, 31.68], [-4.42, 0.53, 31.38], [-8.45, -0.73, 31.38], [-6.59, 6.8, 31.19], [-8.8, 1.67, 31.19], [-5.6, 4.59, 31.04], [-9.78, 3.88, 31.04], [-3.31, 5.32, 30.7], [-4.12, 7.59, 29.1], [-2.5, 3.04, 29.1], [-4.33, 0.97, 29.01], [-8.55, -1.17, 29.01], [-7.06, 1.82, 28.82], [-8.32, 6.62, 28.83], [-7.69, 4.22, 26.89], [-10.0, 3.75, 26.8], [-5.37, 4.69, 26.8], [-9.55, 1.46, 26.77], [-5.83, 6.98, 26.8], [-8.73, -0.82, 26.59], [-4.15, 0.59, 26.59], [-6.44, -0.13, 26.56]], "largest_force_eV_per_A": 0.036}, "notes_on_the_results": {"warnings": ["The slab of Hg₃S₂Cl₂ carries a field, by which its levels are put 0.12 eV lower at the interface than in its middle. The values are less sure for that."]}, "run_times": ["structure search with the learned potential PET-MAD and D3 (250 atoms): 1,244 s on 16 vCPUs (AMD EPYC).", "r²SCAN+rVV10 potentials and edges of a bulk crystal in our DFT code, 2 runs (4 to 14 atoms): 3 to 8 s each on 16 vCPUs (AMD EPYC).", "HSE06 band edges of a bulk crystal in our DFT code, 2 runs (4 to 14 atoms): 4 to 32 s each on 16 vCPUs (AMD EPYC).", "r²SCAN+rVV10 relaxation of a slab in our DFT code, 5 runs (70 to 250 atoms): 53 to 537 s each on 16 vCPUs (AMD EPYC, Intel Xeon).", "r²SCAN+rVV10 single point of a slab in our DFT code, 2 runs (250 atoms): 232 to 462 s each on 60 vCPUs (Intel Xeon).", "r²SCAN+rVV10 single point of a slab in our DFT code, 3 runs (70 to 180 atoms): 80 to 121 s each on 16 vCPUs (AMD EPYC, Intel Xeon)."]}